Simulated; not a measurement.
{"formula": "RbAtF2", "space_group": "R-3m", "property": "band gap", "method": {"name": "HSE06, without phonons or spin–orbit coupling, but for the values that name the coupling", "program": "dft", "known_error": "We have no test against measurement on compounds of Po or At, and in our tests on 56 of Tl, Pb or Bi, HSE06 without spin–orbit coupling missed the measured gap by 0.5 eV on average, and was usually too wide."}, "notes": ["The change that spin–orbit coupling makes to the gap is from HSE06 made self-consistent with it.", "In our tests on 16 gaps under 4 eV, HSE06 with the coupling was 0.2 eV narrower than measured on average, and it can be 1 eV narrower in an ionic crystal.", "Coordinates of k are in the reciprocal axes of the conventional cell.", "The remaining notes are on the crystal's structure and ground state.", "Nearly all the compounds of At from which the hull is built are copies of like elements' compounds, so a missing competing phase is likelier than usual.", "Spin–orbit coupling, left out unless a result names it, is strong in At. In our r²SCAN tests it raised four astatides' formation energies by 0.2 eV per At atom, lowered KAtF₄'s by as much, and narrowed the astatides' gaps by up to 0.9 eV."], "values": {"band_gap_eV": 2.75, "gap_type": "indirect, but nearly direct", "valence_top_at": "Γ", "conduction_bottom_at": "zone-boundary point k = (0, 0, 1.5)", "least_direct_gap_eV": 2.78, "least_direct_gap_at": "zone-boundary point k = (0, 0, 1.5)", "band_gap_with_spin_orbit_eV": 2.13, "least_direct_gap_with_spin_orbit_eV": 2.15}, "structure": {"cell": {"a": 4.621, "c": 19.314}, "sites": [["Rb", "3a", 0, 0, 0], ["At", "3b", 0, 0, 0.5], ["F", "6c", 0, 0, 0.3864]], "relaxed_in": "r²SCAN", "starting_structure": "a guess, made by putting other elements into another crystal's structure, with its cell estimated from like compounds, by learned potentials and a fit to DFT's volumes"}, "ground_state": {"method": "r²SCAN", "program": "dft", "energy_above_hull_meV_per_atom": 64, "band_gap_eV": 1.92, "band_gap_with_spin_orbit_eV": 1.34, "magnetic_order": "none"}, "run_times": {"this_property": ["HSE06 single point with band energies, 2 runs (4 atoms): 8 s (36 k-points, bands at 1 k-point) and 12 s (108 k-points, bands at 2 k-points) on 16 vCPUs.", "HSE06+SOC single point with band energies (4 atoms, 36 k-points, bands at 1 k-point): 18 s on 16 vCPUs (AMD EPYC).", "Together these used 10 vCPU-minutes."]}}